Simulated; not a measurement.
{"reaction": "Ru(tmm)(CO)2 + Si(OH)(OSiH3)3 → RuH(OSi(OSiH3)3)(tmm)(CO)2", "site": "Si(OH)(OSiH3)3 stands for a lone silanol. The surface is silica.", "fragment": "Ru(tmm)(CO)2 is a fragment of the precursor Ru(tmm)(CO)3, and the cost of making it is left out.", "what": "Oxidative addition.", "abbreviations": {"tmm": "trimethylenemethane, C4H6"}, "about": "In area-selective deposition, unwanted growth often starts at a few sites or flaws of the surface that should stay bare. This is one first reaction at such a site, of a precursor, a fragment of one, an inhibitor, a co-reactant or a by-product. The second reactant is a small molecule that stands for one site of a surface, and its other groups only cap the bonds that would go on into the solid. It's free in the gas, so it lacks the solid's stiffness, crowding and neighbouring sites, and a cap that bends round and binds can set a value or a trend. Each molecule is taken as a monomer, though some dimerise, as many of Al's do. The entropies and rates are those of two free molecules, so they don't give a chance of sticking to a surface. The reaction was listed by rule, so the same pair may react faster in another way, and its molecules may never have been made. A complex may be held by a cap, and needn't be the lowest. Formulas show which atoms were joined at the start, and no multiple bonds.", "method": {"program": "PySCF 2.15.1, in Gaussian basis sets with density fitting. Elements beyond Kr have scalar-relativistic core potentials, and lighter ones no relativity.", "search": "The learned potential OrbMol-v2 searched each molecule's shapes, conformers and spins. It sought the path from random guesses with the bonds half made, and by drawing the free molecules together, and followed each saddle down on both sides. Isomers of one complex are taken to interconvert freely.", "structures": "The lowest few forms of each molecule and the lowest path's saddles were relaxed in ωB97X-D3(BJ), in def2-TZVP with def2-SVP on C and H. So were that path's intermediates, and the reactants' complex and the deepest one where the potential binds them by over 34 kJ/mol, in one whole spin. That functional also gave the harmonic vibrations (by finite differences), the dipoles, the Mayer bond orders and the Hirshfeld charges, whose free atoms are spherical, spin-restricted Hartree–Fock ones."}, "no_result": "No minimum was found in which RuH(OSi(OSiH3)3)(tmm)(CO)2 stays as it's written. In ωB97X-D3(BJ) the lowest of its 3 starts relaxed to a form in which a new C–H bond has formed and a ligand has left the Ru. So no path was sought.", "run_times": ["search over shapes, conformers and spins, with the learned potential OrbMol-v2, 2 runs (15 to 18 atoms): 70 to 71 s each on 4 vCPUs (AMD EPYC).", "ωB97X-D3(BJ) relaxations and vibrations, and single points in four functionals, in PySCF (15 atoms): 1,134 s on 8 vCPUs (AMD EPYC).", "ωB97X-D3(BJ) relaxations and vibrations, and single points in four functionals, in PySCF (18 atoms): 841 s on 16 vCPUs (AMD EPYC).", "search over shapes, conformers and spins, with the learned potential OrbMol-v2 (33 atoms): 348 s on 16 vCPUs (AMD EPYC).", "ωB97X-D3(BJ) relaxations and vibrations, and single points in four functionals, in PySCF (33 atoms): 3,859 s on 32 vCPUs (AMD EPYC)."]}